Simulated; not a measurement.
{"title": "Diffusion of Br through Ti, as an interstitial", "series": ["Br in elemental metals, between the sites", "Light impurities in Ti, between the sites"], "method": "Plane-wave PAW DFT in VASP 6.6.1, in a neutral periodic cell of the ideal crystal, of fixed size, with no spin–orbit coupling. The supercells have no spin, though PBEsol tested the guest's main structures for a moment. The learned potentials PET-OMat-S 1.0 and PET-MAD-S 1.6 proposed structures and shaped the optimiser's steps, and give none of the values. r²SCAN relaxed them with quicker settings: a coarse 2×2×2 k-mesh, a smearing of 0.2 eV, a cutoff of 400 eV, and softer PAW datasets, some with fewer semicore shells. Those also gave the guest's force constants, by central differences with the host held still. Its final energies are single points at 500 eV, with the recommended or harder datasets, on a 5×5×4 mesh in the coarse mesh's density (Harris's energy), extrapolated from a smearing of 0.1 eV to none. For those each structure was given any symmetry that it had within 0.1 Å, and stretched to those datasets' lattice, which was relaxed at 800 eV. r²SCAN+rVV10, PBEsol and RPBE gave single points at those structures on the coarse mesh, stretched to each one's own lattice (for r²SCAN+rVV10 only to first order, by the pressure), and take r²SCAN's correction for the mesh and its force constants. Each relaxed its own gases and elements.", "search": "Between them the potentials found 10 forms and tried 69 paths. r²SCAN's runs on those that could matter numbered 19 for single points, 1 for relaxations and 12 for searches for saddles. Each new saddle that converged was followed down to its ends. Twenty random cases were searched again, harder and from another seed but with the same potentials. They gave no path that was over 0.02 eV (1%) lower. The guest may push out a host atom that stays near, but the crystal has no other defect. In a real film, grain boundaries are often much faster than the lattice.", "definitions": "A migration barrier is the highest saddle of the lowest path found on which the guest can travel without end in those directions, over its lowest form. Directions are on the conventional cell's three axes. The diffusivity is a lone interstitial's, from harmonic transition-state theory for each hop found, summed over the crystal's network of them. It counts only the guest's own vibrations, and leaves out the host's, tunnelling, recrossing, expansion, melting and changes of phase. The theory fails where a barrier is under a few kT, and an error of 0.1 eV is 0.75 decades at 400 °C. The activation energy and D₀ are those of the tangent to ln D against 1/kT. The permeability is the interstitials' steady flux times a film's thickness, with 1 bar of each named gas on one side and no guest on the other. It assumes a dilute solution, surfaces in equilibrium with the gases, and that no compound of the guest forms, so under a reactive gas it's only a coefficient, to be scaled down to the guest's real activity. A relaxation volume is the defect's swelling of the crystal at a fixed shape: the rise in the cell's pressure times its volume, over the bulk modulus for an even scaling of the perfect crystal. A free crystal's can differ much where the crystal is anisotropic or its atoms shift under pressure, and a small one even in sign. The strain energy is roughly what the even swelling would release, and hasn't been taken off.", "known_errors": "We found no sound measurement for this sort of guest and host, so these values are unchecked. In tests, a still finer mesh moved barriers by up to 0.04 eV (3%) in eight cases, harder datasets at 600 eV by up to 0.01 eV (1%) in six, and a self-consistent density by as much in five. The fine mesh's own correction can be 0.2 eV (about 10%), so the path that the coarse one chose may not be quite the lowest. The cell's size wasn't tested. Relaxation volumes come from the coarse mesh, and were up to 12% off for five interstitials, and probably about 20% for copper's vacancy, though one doubtful test gave 50%. A hop that seemed to lie well under the highest had only one single point, which can miss its top.", "doubts": ["Some of these results are doubtful; see the notes after them."], "host": {"name": "Ti", "structure": "hexagonal close-packed", "space_group": "P6_3/mmc (194)", "r²SCAN lattice constants, Å": [2.939, 2.939, 4.644], "r²SCAN bulk modulus, under a uniform stretch with no relaxation, GPa": 117, "supercell": "96 sites, about 12 Å or more from their images"}, "traps": "In r²SCAN, a vacancy binds this guest by 2.70 eV. With vacancies in equilibrium, r²SCAN has only about 10^-4 of the guests as interstitials at 400 °C. So a measured diffusivity would be that much lower, unless the guest moves faster with vacancies, which wasn't calculated. Such traps lower the effective diffusivity, but not the steady permeation by interstitials.", "values": {"migration barrier within the (0 0 1) plane, eV": {"static": {"r²SCAN": 0.7, "r²SCAN+rVV10": 0.7, "PBEsol": 0.55, "RPBE": 0.65}, "with zero-point energies": {"r²SCAN": 0.68, "r²SCAN+rVV10": 0.68, "PBEsol": 0.53, "RPBE": 0.63}}, "migration barrier in all three dimensions, eV": {"static": {"r²SCAN": 0.98, "r²SCAN+rVV10": 0.98, "PBEsol": 0.83, "RPBE": 0.94}, "with zero-point energies": {"r²SCAN": 0.96, "r²SCAN+rVV10": 0.96, "PBEsol": 0.81, "RPBE": 0.92}}, "agreement": "r²SCAN, r²SCAN+rVV10, PBEsol and RPBE put the lowest static barrier from 0.55 to 0.70 eV, a spread of 21% of r²SCAN's value.", "diffusivity in the fastest direction": {"direction, in r²SCAN at 400 °C": "within the (0 0 1) plane", "log₁₀ D, with D in m²/s": {"100 °C": {"r²SCAN": -15.3, "r²SCAN+rVV10": -15.2, "PBEsol": -13.2, "RPBE": -14.7}, "400 °C": {"r²SCAN": -11.1, "r²SCAN+rVV10": -11.0, "PBEsol": -9.9, "RPBE": -10.8}, "800 °C": {"r²SCAN": -9.1, "r²SCAN+rVV10": -9.1, "PBEsol": -8.4, "RPBE": -9.0}}, "activation energy at 400 °C, eV": {"r²SCAN": 0.7, "r²SCAN+rVV10": 0.7, "PBEsol": 0.55, "RPBE": 0.66}, "log₁₀ D₀ at 400 °C, with D₀ in m²/s": {"r²SCAN": -5.8, "r²SCAN+rVV10": -5.8, "PBEsol": -5.8, "RPBE": -5.8}}, "diffusivity in the slowest direction": {"direction, in r²SCAN at 400 °C": "along [0 0 1]", "log₁₀ D, with D in m²/s": {"100 °C": {"r²SCAN": -18.6, "r²SCAN+rVV10": -18.6, "PBEsol": -16.5, "RPBE": -18.0}, "400 °C": {"r²SCAN": -12.7, "r²SCAN+rVV10": -12.7, "PBEsol": -11.6, "RPBE": -12.4}, "800 °C": {"r²SCAN": -10.1, "r²SCAN+rVV10": -10.1, "PBEsol": -9.4, "RPBE": -9.9}}, "activation energy at 400 °C, eV": {"r²SCAN": 0.97, "r²SCAN+rVV10": 0.97, "PBEsol": 0.81, "RPBE": 0.93}, "log₁₀ D₀ at 400 °C, with D₀ in m²/s": {"r²SCAN": -5.5, "r²SCAN+rVV10": -5.5, "PBEsol": -5.5, "RPBE": -5.5}}, "log₁₀ of the permeability in the fastest direction, in atoms m⁻¹ s⁻¹": {"under Br₂": {"100 °C": {"r²SCAN": -9.2, "r²SCAN+rVV10": -7.0, "PBEsol": -5.1, "RPBE": -15.5}, "400 °C": {"r²SCAN": 2.8, "r²SCAN+rVV10": 4.1, "PBEsol": 5.2, "RPBE": -0.7}, "800 °C": {"r²SCAN": 8.5, "r²SCAN+rVV10": 9.2, "PBEsol": 9.9, "RPBE": 6.3}}, "under HBr and H₂": {"100 °C": {"r²SCAN": -16.9, "r²SCAN+rVV10": -14.6, "PBEsol": -12.6, "RPBE": -22.4}, "400 °C": {"r²SCAN": -1.6, "r²SCAN+rVV10": -0.3, "PBEsol": 0.8, "RPBE": -4.7}, "800 °C": {"r²SCAN": 5.5, "r²SCAN+rVV10": 6.3, "PBEsol": 7.1, "RPBE": 3.6}}}}, "the lowest form, in r²SCAN": {"form": "The guest lies 2.05 Å from the nearest site, which is one of Ti.", "guest's nearest atoms' distances, Å": {"Ti": [2.38, 2.38, 2.38, 2.38, 2.38, 2.38]}, "guest's Bader charge, e": -1.34, "guest's Bader volume, Å³": 20.1, "quanta of the guest's vibrations, meV": [29, 29, 32], "relaxation volume, Å³": 26.4, "strain energy of the fixed cell, eV": 0.15, "atoms around the guest (x y z from it, Å)": "Ti 0.00 1.91 -1.43; Ti -1.65 -0.95 -1.43; Ti 1.65 -0.95 -1.43; Ti -1.65 0.95 1.43; Ti 1.65 0.95 1.43; Ti 0.00 -1.91 1.43; Ti -2.96 1.71 -1.16; Ti 2.96 1.71 -1.16"}, "the highest saddle for travel within the (0 0 1) plane, in r²SCAN": {"on a hop in which": "the guest moves 1.65 Å", "form": "The guest lies 1.43 Å from the nearest site, which is one of Ti. Sites with no atom of their own within 0.7 Å: Ti (1.4 Å from the guest), Ti (1.4 Å from the guest). An atom of Ti (2.3 Å from the guest) lies off the sites, or shares one. An atom of Ti (2.3 Å from the guest) lies off the sites, or shares one.", "guest's nearest atoms' distances, Å": {"Ti": [2.35, 2.35, 2.57, 2.57, 2.57, 2.57]}, "guest's Bader charge, e": -1.29, "guest's Bader volume, Å³": 21.5, "quanta of the guest's vibrations across the path, meV": [22, 35], "relaxation volume, Å³": 24.4, "strain energy of the fixed cell, eV": 0.13, "atoms around the guest (x y z from it, Å)": "Ti -1.29 0.75 -1.81; Ti 1.29 -0.75 1.81; Ti 0.71 -2.21 -1.12; Ti 2.26 0.49 -1.12; Ti -0.71 2.21 1.12; Ti -2.26 -0.49 1.12; Ti 0.72 3.05 -1.24; Ti -2.28 -2.14 -1.24; Ti 2.28 2.14 1.24; Ti -0.72 -3.05 1.24"}, "the highest saddle for travel in all three dimensions, in r²SCAN": {"on a hop in which": "the guest moves 1.73 Å", "form": "The guest lies 0.92 Å from the nearest site, which is one of Ti. Site with no atom of its own within 0.7 Å: Ti (0.9 Å from the guest). An atom of Ti (2.4 Å from the guest) lies off the sites, or shares one.", "guest's nearest atoms' distances, Å": {"Ti": [2.38, 2.41, 2.54, 2.57, 2.57, 2.81]}, "guest's Bader charge, e": -1.17, "guest's Bader volume, Å³": 21.4, "quanta of the guest's vibrations across the path, meV": [16, 31], "relaxation volume, Å³": 24.8, "strain energy of the fixed cell, eV": 0.13, "atoms around the guest (x y z from it, Å)": "Ti 1.93 -1.40 0.00; Ti -0.92 2.23 0.00; Ti -2.45 -0.67 0.00; Ti -0.86 0.14 -2.42; Ti -0.86 0.14 2.42; Ti 2.08 1.89 0.00; Ti -0.85 -3.15 0.00; Ti 2.22 0.25 -2.43; Ti 2.22 0.25 2.43"}, "path": {"about": "These hops can be repeated without end, with any steps between forms that differ by under 0.35 Å, which are taken to have no barrier and aren't listed. Energies here are r²SCAN's with the quicker settings, which can be 0.1 eV or more off, over form A, which is the lowest. A form with no energy wasn't fully relaxed in DFT, and its shape may be a learned potential's.", "forms": {"A": {"energy, eV": 0.0, "form": "The guest lies 2.05 Å from the nearest site, which is one of Ti.", "guest's nearest atoms' distances, Å": {"Ti": [2.38, 2.38, 2.38, 2.38, 2.38, 2.38]}}, "B": {"energy, eV": null, "form": "The guest lies 1.65 Å from the nearest site, which is one of Ti. Sites with no atom of their own within 0.7 Å: Ti (1.7 Å from the guest), Ti (1.7 Å from the guest). An atom of Ti (2.4 Å from the guest) lies off the sites, or shares one. An atom of Ti (2.4 Å from the guest) lies off the sites, or shares one.", "guest's nearest atoms' distances, Å": {"Ti": [2.39, 2.39, 2.46, 2.47, 2.63, 2.63, 2.82, 2.83]}}}, "hops": [{"from": "A", "to": "B", "top, eV": null, "note": "No saddle was shown to join these forms. The path is a learned potential's or a straight one, which DFT checked only by single points."}, {"from": "B", "to": "B", "in which": "the guest moves 1.65 Å", "top, eV": 0.69}, {"from": "B", "to": "A", "top, eV": null, "note": "No saddle was shown to join these forms. The path is a learned potential's or a straight one, which DFT checked only by single points."}]}, "notes_on_the_results": {"doubts": ["The barrier rests on a hop that DFT checked only by single points, as no descent from a saddle confirmed it. Without that hop the quicker settings give 0.77 eV, in place of 0.69."]}, "run_times": ["a perfect crystal, relaxed in r²SCAN in VASP, 3 runs (2 atoms): 49 to 251 s each on 32 vCPUs (AMD EPYC, Intel Xeon).", "a perfect crystal, relaxed in PBEsol in VASP, 2 runs (2 atoms): 106 to 151 s each on 32 vCPUs (AMD EPYC).", "a perfect crystal, relaxed in RPBE in VASP, 2 runs (2 atoms): 98 to 138 s each on 32 vCPUs (AMD EPYC, Intel Xeon).", "a perfect crystal, relaxed in r²SCAN+rVV10 in VASP, 2 runs (2 atoms): 206 to 262 s each on 32 vCPUs (AMD EPYC).", "a reference gas, relaxed in r²SCAN in VASP, with its vibrations, 3 runs (2 atoms): 171 to 225 s each on 16 vCPUs (AMD EPYC).", "a reference gas, relaxed in PBEsol in VASP, with its vibrations, 3 runs (2 atoms): 78 to 195 s each on 16 vCPUs (AMD EPYC).", "a reference gas, relaxed in RPBE in VASP, with its vibrations, 3 runs (2 atoms): 80 to 177 s each on 16 vCPUs (AMD EPYC).", "a reference gas, relaxed in r²SCAN+rVV10 in VASP, with its vibrations, 3 runs (2 atoms): 389 to 766 s each on 16 vCPUs (AMD EPYC).", "single points in r²SCAN and r²SCAN+rVV10 in VASP, with Bader charges by critic2, and r²SCAN's levels on the fine mesh, 5 runs (96 to 97 atoms): 5,446 to 11,682 s each on 32 vCPUs (AMD EPYC).", "a PBEsol single point in VASP, on the coarse mesh, 5 runs (96 to 97 atoms): 853 to 1,067 s each on 16 vCPUs (AMD EPYC, Intel Xeon).", "a RPBE single point in VASP, on the coarse mesh, 5 runs (96 to 97 atoms): 1,011 to 1,204 s each on 16 vCPUs (AMD EPYC, Intel Xeon).", "a search for forms and paths with the learned potential PET-OMat-S 1.0, which only proposes structures (97 atoms): 338 s on 8 vCPUs (AMD EPYC).", "a search for forms and paths with the learned potential PET-MAD-S 1.6, which only proposes structures (97 atoms): 532 s on 8 vCPUs (AMD EPYC).", "the choice of the next runs, with any further paths from the learned potential PET-OMat-S 1.0, 13 runs: 2 to 24 s each on 4 vCPUs (AMD EPYC, Intel Xeon).", "a r²SCAN single point in VASP, to screen a proposed structure, 19 runs (97 atoms): 883 to 1,950 s each on 16 vCPUs (AMD EPYC, Intel Xeon).", "a r²SCAN relaxation in VASP, with the guest's force constants (97 atoms): 8,141 s on 32 vCPUs (AMD EPYC).", "a r²SCAN search for a saddle in VASP, with the guest's force constants and a descent to its ends, 8 runs (97 atoms): 2,452 to 8,933 s each on 32 vCPUs (AMD EPYC, Intel Xeon).", "a r²SCAN search for a saddle in VASP, from an elastic band, with the guest's force constants and a descent to its ends, 4 runs (97 atoms): 5,341 to 9,827 s each on 32 vCPUs (AMD EPYC, Intel Xeon).", "PBEsol single points in VASP, with and without spin, 2 runs (97 atoms): 1,683 to 2,181 s each on 16 vCPUs (AMD EPYC)."]}